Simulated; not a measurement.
{"series": "Core-level shifts of Ag in monoclinic HfO₂", "what_changes": "its site, its partner and the charge", "about": "These values are gathered from the members' own records, and the series may have further members that aren't given here. A pair of members is compared in the methods that have both. The methods disagree on it if two put it in opposite orders, each by more than any stated margin, and it's otherwise too close to tell if one is within that margin. Signs are counted likewise. A percentage is null where the mean size is within the margin. Agreement between methods doesn't show that they're right.", "quantities": [{"quantity": "its Ag 3d shift, against the line of Ag_Hf(-3) in the same crystal, in eV", "methods_and_checks": ["Each is a ΔSCF shift in VASP, with a whole core hole, on r²SCAN's structure in a cell of 144 sites, and is positive for a higher binding energy. A small v is a vacancy. This method missed its lab check: r²SCAN's shifts of hosts' atoms were a mean 56% off those measured for the same bonds at surfaces, at interfaces and in films, mostly too large at charged defects and too small at neutral ones, and its shifts of guests were 89% off. That of Si–H in silicon had the wrong sign, and no metal's line was checked."], "members": [{"member": "Ag_Hf(-1)", "note": "The Ag has 4 O at 1.96 to 2.04 Å. With the hole the lowest empty level lies only 0.04 eV in r²SCAN and 0.19 eV in HSE06 above the highest filled one, at this k-point, and the far atoms feel only part of the charge that they do of a hole in the perfect crystal (51% in r²SCAN). So some charge may have fallen towards that hole, or another final state may lie close by, and this shift is less sure.", "r²SCAN": 4.14, "HSE06": 4.73}, {"member": "Ag_i(+1)", "note": "The Ag has 6 O at 2.13 to 2.64 Å and 3 Hf at 2.57 to 2.84 Å.", "r²SCAN": 3.55, "HSE06": 3.6, "PBEsol": 3.38}], "agreement": {"margin": 0.1, "all methods": {"on_each_member's_sign": {"agree": 2, "disagree": 0}, "on_each_pair's_order": {"agree": 1, "disagree": 0}}, "HSE06 against r²SCAN": {"on_each_member's_sign": {"agree": 2, "disagree": 0}, "on_each_pair's_order": {"agree": 1, "disagree": 0}, "mean_difference": 0.32, "mean_absolute_difference_as_percent_of_the_mean_size": 8.3, "mean_absolute_difference_in_changes_between_members_as_percent_of_their_mean_size": 91.5}}}]}